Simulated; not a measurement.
{"material": "amorphous Si₇₀La₃₀ oxide", "family": "silicate, aluminate and oxynitride glasses", "design": {"Al": 0, "Mg": 0, "Sr": 0, "La": 30, "Y": 0, "Sc": 0, "Ta": 0, "Ti": 0, "nitrogen": 0}, "nominal_atomic_percent": {"Si": 24.56, "La": 10.53, "O": 64.91}, "method": "One small cell of this glass, which a learned potential quenched from the melt. r²SCAN in the DFT code relaxed the atoms without spin, in a cell whose volume the potential had set, and HSE06 was run on the result. A gap lies between a cell's highest filled and lowest empty levels at Γ, so tail and defect states count. The formation energy is from the elements' crystals and O₂ and N₂ molecules, with no correction. The quench is many orders of magnitude faster than any real melt's, and the glass has no hydrogen or pores, so a deposited film may be denser or lighter. This composition may crystallise or unmix when it is really melted.", "check_against_measurements": "None of these values has been checked against measurements.", "atoms_in_the_cell": {"La": 8, "O": 50, "Si": 19}, "shows_crystalline_order": false, "formation_energy_ev_per_atom": -3.153, "r2scan_gap_ev": 4.664, "hse06_gap_ev": 6.051, "relaxation": {"converged": true, "steps": 7, "energy_change_ev": -0.151, "largest_force_left_ev_per_angstrom": 0.041}, "structure_from_the_learned_potential": {"cubic_cell_side_angstrom": 10.491, "positions_angstrom": {"La": [[1.298, 3.681, 6.588], [5.686, 5.646, 1.183], [8.877, 1.323, 7.301], [6.996, 8.308, 9.236], [6.052, 1.55, 0.398], [2.103, 6.024, 10.309], [6.735, 9.678, 4.69], [7.646, 5.814, 5.446]], "O": [[8.488, 8.134, 5.399], [4.951, 2.475, 5.567], [0.091, 9.53, 10.026], [2.005, 0.746, 9.723], [9.176, 5.236, 9.216], [1.857, 3.157, 0.074], [5.758, 0.658, 2.628], [5.303, 10.313, 9.199], [4.647, 0.087, 6.462], [7.734, 6.615, 0.352], [3.998, 5.667, 4.03], [0.637, 8.748, 3.467], [0.113, 0.885, 3.619], [6.104, 1.903, 7.88], [9.45, 7.479, 7.8], [2.747, 4.391, 2.055], [6.992, 9.983, 7.198], [7.058, 3.382, 1.283], [10.042, 2.457, 5.627], [2.743, 8.711, 10.413], [0.298, 2.423, 8.428], [0.608, 7.695, 5.786], [2.983, 8.02, 4.711], [8.053, 0.068, 10.014], [9.311, 4.695, 1.374], [3.997, 6.489, 6.585], [0.042, 6.751, 0.357], [2.077, 3.854, 4.509], [1.443, 10.295, 1.607], [10.151, 1.526, 0.264], [3.494, 1.672, 1.737], [4.349, 6.165, 9.283], [4.96, 4.268, 7.553], [2.554, 1.767, 6.527], [4.521, 3.572, 0.359], [3.563, 0.69, 4.204], [7.236, 3.65, 6.285], [7.352, 5.137, 3.154], [6.418, 6.556, 7.627], [8.219, 0.878, 4.854], [9.928, 9.916, 6.838], [8.917, 2.906, 3.23], [1.089, 5.683, 8.22], [3.627, 6.881, 1.492], [5.673, 7.549, 4.766], [3.85, 9.52, 2.164], [9.63, 5.177, 6.571], [1.447, 6.253, 3.597], [9.34, 9.976, 1.823], [5.515, 8.244, 0.524]], "Si": [[0.256, 10.088, 2.686], [4.146, 0.514, 2.726], [1.613, 9.888, 0.045], [9.197, 5.878, 0.255], [5.673, 0.291, 7.724], [2.544, 5.025, 3.573], [3.168, 3.13, 1.088], [9.752, 8.391, 6.416], [0.938, 1.997, 9.826], [5.818, 3.141, 6.776], [9.47, 0.021, 0.277], [9.988, 5.91, 7.962], [8.17, 3.995, 2.306], [3.793, 1.301, 5.693], [3.999, 8.386, 1.026], [4.937, 5.899, 7.807], [9.434, 1.805, 4.289], [4.194, 6.97, 5.033], [1.417, 7.69, 4.389]]}}, "structure_relaxed_by_dft": {"cubic_cell_side_angstrom": 10.491, "positions_angstrom": {"La": [[1.334, 3.718, 6.548], [5.671, 5.657, 1.257], [8.879, 1.375, 7.277], [6.988, 8.279, 9.225], [6.055, 1.531, 0.414], [2.069, 6.055, 10.295], [6.751, 9.66, 4.788], [7.656, 5.768, 5.459]], "O": [[8.484, 8.136, 5.423], [4.948, 2.462, 5.596], [0.091, 9.524, 10.028], [2.0, 0.754, 9.694], [9.164, 5.245, 9.198], [1.841, 3.158, 0.062], [5.736, 0.703, 2.633], [5.308, 10.276, 9.218], [4.649, 0.083, 6.482], [7.713, 6.589, 0.358], [4.024, 5.679, 3.966], [0.66, 8.727, 3.451], [0.147, 0.871, 3.637], [6.071, 1.891, 7.921], [9.438, 7.478, 7.814], [2.719, 4.436, 2.022], [6.991, 9.997, 7.228], [7.114, 3.374, 1.192], [10.038, 2.508, 5.589], [2.762, 8.749, 10.399], [0.313, 2.477, 8.404], [0.602, 7.726, 5.803], [2.994, 8.014, 4.7], [8.032, 0.031, 10.064], [9.343, 4.696, 1.355], [3.992, 6.431, 6.531], [0.018, 6.77, 0.348], [2.22, 3.787, 4.484], [1.438, 10.312, 1.582], [10.142, 1.511, 0.216], [3.457, 1.708, 1.782], [4.342, 6.206, 9.249], [4.925, 4.262, 7.56], [2.562, 1.764, 6.584], [4.505, 3.568, 0.375], [3.55, 0.673, 4.239], [7.229, 3.62, 6.343], [7.358, 5.081, 3.116], [6.408, 6.544, 7.583], [8.243, 0.879, 4.842], [9.891, 9.925, 6.897], [8.919, 2.85, 3.161], [1.088, 5.694, 8.207], [3.588, 6.926, 1.51], [5.686, 7.529, 4.739], [3.838, 9.557, 2.163], [9.644, 5.196, 6.548], [1.44, 6.203, 3.702], [9.363, 9.988, 1.835], [5.521, 8.234, 0.566]], "Si": [[0.282, 10.083, 2.686], [4.133, 0.549, 2.75], [1.613, 9.901, 0.019], [9.185, 5.874, 0.235], [5.658, 0.283, 7.752], [2.568, 5.007, 3.57], [3.136, 3.147, 1.093], [9.741, 8.409, 6.449], [0.93, 2.005, 9.787], [5.8, 3.128, 6.809], [9.47, 0.008, 0.277], [9.987, 5.908, 7.951], [8.195, 3.971, 2.252], [3.78, 1.305, 5.725], [3.991, 8.409, 1.032], [4.927, 5.897, 7.786], [9.455, 1.802, 4.269], [4.207, 6.959, 4.999], [1.424, 7.681, 4.413]]}}, "run_times": ["a learned potential's quench at 7 K/ps in LAMMPS, 4 melts to a run, 4 runs (399 atoms): 3,820 to 3,888 s each on 4 vCPUs (AMD EPYC).", "a learned potential's quench of 6 small cells in LAMMPS (80 atoms): 193 s on 4 vCPUs (AMD EPYC).", "r²SCAN relaxation, 6 runs (77 to 80 atoms): 24 to 106 s each on 16 vCPUs (AMD EPYC, Intel Xeon).", "r²SCAN single point, 6 runs (77 to 80 atoms): 8 to 18 s each on 16 vCPUs (AMD EPYC, Intel Xeon).", "HSE06 single point, 6 runs (77 to 80 atoms): 41 to 171 s each on 16 vCPUs (AMD EPYC, Intel Xeon)."]}